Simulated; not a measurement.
{"formula": "Al4SnS7", "space_group": "Pc", "property": "Bader charges", "method": {"name": "r²SCAN, with Bader's analysis of the density", "program": "our DFT code", "known_error": "In our tests on over 100 crystals, our DFT code's and VASP's mean charges of an element differed by 0.01 e in the median, and by about 0.3 e at most, in perchlorates, where our DFT code's match a calculation with all the electrons."}, "notes": ["Sites are numbered by element in the order of the structure's list, and are given only where an element's atoms differ by 0.05 e or more.", "A Bader charge is not an oxidation state: in a salt it's usually smaller, and in an alloy it also counts how the atoms share the space.", "Our own script averages the atoms' charges, and gives any maximum of the density on a bond between two like atoms of a non-metal or metalloid to those atoms.", "The values leave out spin–orbit coupling.", "The remaining notes are on the crystal's structure and ground state.", "The gap in r²SCAN is typically 20 to 30% too narrow, by our tests."], "values": {"mean_charges_e": {"Al": 2.34, "Sn": 1.09, "S": -1.5}, "charges_of_unlike_sites_e": {"S1": -1.42, "S2": -1.59, "S3": -1.52, "S4": -1.59, "S5": -1.41, "S6": -1.45, "S7": -1.48}, "mean_basin_volumes_Å3": {"Al": 5.2, "Sn": 30.1, "S": 32.7}}, "structure": {"cell": {"a": 7.304, "b": 6.405, "c": 12.457, "beta": 106.12}, "sites": [["Al", "2a", 0, 0.0602, 0], ["Al", "2a", 0.249, 0.424, 0.5068], ["Al", "2a", 0.3688, 0.2471, 0.2401], ["Al", "2a", 0.5043, 0.0725, 0.0016], ["Sn", "2a", 0.8462, 0.3676, 0.1958], ["S", "2a", 0.0922, 0.0666, 0.1895], ["S", "2a", 0.2184, 0.2433, 0.9328], ["S", "2a", 0.3605, 0.423, 0.6901], ["S", "2a", 0.47, 0.2592, 0.4339], ["S", "2a", 0.5983, 0.0612, 0.1912], ["S", "2a", 0.7328, 0.2526, 0.9565], ["S", "2a", 0.9667, 0.2685, 0.4374]], "relaxed_in": "r²SCAN", "starting_structure": "a guess, made by putting other elements into another crystal's structure, and relaxing or resizing it with learned potentials"}, "ground_state": {"method": "r²SCAN", "program": "our DFT code", "energy_above_hull_meV_per_atom": 0, "magnetic_order": "none"}, "run_times": {"this_property": ["Our DFT code, r²SCAN single point with Bader charges (24 atoms, 72 k-points): 17 s on 16 vCPUs (AMD EPYC)."]}}